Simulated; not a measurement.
{"title": "Diffusion of Ar through TaSi₂, as an interstitial", "series": ["Ar in silicides, between the sites", "Light impurities in TaSi₂, between the sites"], "method": "Plane-wave PAW DFT in VASP 6.6.1, in a neutral periodic cell of the ideal crystal, of fixed size, with no spin–orbit coupling. The supercells have no spin, though PBEsol tested the guest's main structures for a moment. The learned potentials PET-OMat-S 1.0 and PET-MAD-S 1.6 proposed structures and shaped the optimiser's steps, and give none of the values. r²SCAN relaxed them with quicker settings: a coarse 2×2×2 k-mesh, a smearing of 0.2 eV, a cutoff of 400 eV, and softer PAW datasets, some with fewer semicore shells. Those also gave the guest's force constants, by central differences with the host held still. Its final energies are single points at 500 eV, with the recommended or harder datasets, on a 5×4×4 mesh in the coarse mesh's density (Harris's energy), extrapolated from a smearing of 0.1 eV to none. For those each structure was given any symmetry that it had within 0.1 Å, and stretched to those datasets' lattice, which was relaxed at 800 eV. r²SCAN+rVV10, PBEsol and RPBE gave single points at those structures on the coarse mesh, stretched to each one's own lattice (for r²SCAN+rVV10 only to first order, by the pressure), and take r²SCAN's correction for the mesh and its force constants. Each relaxed its own gases and elements.", "search": "Between them the potentials found 23 forms and tried 130 paths. r²SCAN's runs on those that could matter numbered 45 for single points, 5 for relaxations and 12 for searches for saddles. Each new saddle that converged was followed down to its ends. Twenty random cases were searched again, harder and from another seed but with the same potentials. They gave no path that was over 0.02 eV (1%) lower. The guest may push out a host atom that stays near, but the crystal has no other defect. In a real film, grain boundaries are often much faster than the lattice.", "definitions": "A migration barrier is the highest saddle of the lowest path found on which the guest can travel without end in those directions, over its lowest form. Directions are on the conventional cell's three axes. The diffusivity is a lone interstitial's, from harmonic transition-state theory for each hop found, summed over the crystal's network of them. It counts only the guest's own vibrations, and leaves out the host's, tunnelling, recrossing, expansion, melting and changes of phase. The theory fails where a barrier is under a few kT, and an error of 0.1 eV is 0.75 decades at 400 °C. The activation energy and D₀ are those of the tangent to ln D against 1/kT. The permeability is the interstitials' steady flux times a film's thickness, with 1 bar of each named gas on one side and no guest on the other. It assumes a dilute solution, surfaces in equilibrium with the gases, and that no compound of the guest forms, so under a reactive gas it's only a coefficient, to be scaled down to the guest's real activity. A relaxation volume is the defect's swelling of the crystal at a fixed shape: the rise in the cell's pressure times its volume, over the bulk modulus for an even scaling of the perfect crystal. A free crystal's can differ much where the crystal is anisotropic or its atoms shift under pressure, and a small one even in sign. The strain energy is roughly what the even swelling would release, and hasn't been taken off.", "known_errors": "We found no sound measurement for this sort of guest and host, so these values are unchecked. In tests, a still finer mesh moved barriers by up to 0.04 eV (3%) in eight cases, harder datasets at 600 eV by up to 0.01 eV (1%) in six, and a self-consistent density by as much in five. The fine mesh's own correction can be 0.2 eV (about 10%), so the path that the coarse one chose may not be quite the lowest. The cell's size wasn't tested. Relaxation volumes come from the coarse mesh, and were up to 12% off for five interstitials, and probably about 20% for copper's vacancy, though one doubtful test gave 50%. A hop that seemed to lie well under the highest had only one single point, which can miss its top.", "doubts": ["Some of these results are doubtful; see the notes after them."], "host": {"name": "TaSi₂", "structure": "CrSi₂ type", "space_group": "P6_222 (180)", "r²SCAN lattice constants, Å": [4.782, 4.781, 6.559], "r²SCAN bulk modulus, under a uniform stretch with no relaxation, GPa": 198, "supercell": "162 sites, about 13 Å or more from their images", "formation energy, eV per atom": {"r²SCAN": -0.45, "r²SCAN+rVV10": -0.48, "PBEsol": -0.58, "RPBE": -0.45}, "r²SCAN mean Bader charges, e": {"Ta": 0.93, "Si": -0.47}}, "traps": "In r²SCAN, the Si vacancy binds this guest by 5.43 eV. In r²SCAN, the Ta vacancy binds this guest by 4.89 eV. With vacancies in equilibrium, r²SCAN has at most about 10^-26 of the guests as interstitials at 400 °C. So a measured diffusivity would be that much lower, unless the guest moves faster with vacancies, which wasn't calculated. Such traps lower the effective diffusivity, but not the steady permeation by interstitials.", "values": {"migration barrier in all three dimensions, eV": {"static": {"r²SCAN": 0.94, "r²SCAN+rVV10": 0.98, "PBEsol": 1.02, "RPBE": 0.85}, "with zero-point energies": {"r²SCAN": 0.93, "r²SCAN+rVV10": 0.96, "PBEsol": 1.0, "RPBE": 0.84}}, "agreement": "r²SCAN, r²SCAN+rVV10, PBEsol and RPBE put the lowest static barrier from 0.85 to 1.02 eV, a spread of 18% of r²SCAN's value.", "diffusivity in the fastest direction": {"direction, in r²SCAN at 400 °C": "along [0 0 1]", "log₁₀ D, with D in m²/s": {"100 °C": {"r²SCAN": -19.9, "r²SCAN+rVV10": -20.3, "PBEsol": -20.7, "RPBE": -18.6}, "400 °C": {"r²SCAN": -14.3, "r²SCAN+rVV10": -14.5, "PBEsol": -14.7, "RPBE": -13.6}, "800 °C": {"r²SCAN": -11.8, "r²SCAN+rVV10": -11.9, "PBEsol": -12.0, "RPBE": -11.4}}, "activation energy at 400 °C, eV": {"r²SCAN": 0.91, "r²SCAN+rVV10": 0.94, "PBEsol": 0.98, "RPBE": 0.82}, "log₁₀ D₀ at 400 °C, with D₀ in m²/s": {"r²SCAN": -7.5, "r²SCAN+rVV10": -7.5, "PBEsol": -7.4, "RPBE": -7.5}}, "diffusivity in the slowest direction": {"direction, in r²SCAN at 400 °C": "within the (0 0 1) plane", "log₁₀ D, with D in m²/s": {"100 °C": {"r²SCAN": -20.1, "r²SCAN+rVV10": -20.5, "PBEsol": -20.9, "RPBE": -18.8}, "400 °C": {"r²SCAN": -14.6, "r²SCAN+rVV10": -14.8, "PBEsol": -14.9, "RPBE": -13.9}, "800 °C": {"r²SCAN": -12.0, "r²SCAN+rVV10": -12.1, "PBEsol": -12.2, "RPBE": -11.6}}, "activation energy at 400 °C, eV": {"r²SCAN": 0.92, "r²SCAN+rVV10": 0.95, "PBEsol": 0.98, "RPBE": 0.82}, "log₁₀ D₀ at 400 °C, with D₀ in m²/s": {"r²SCAN": -7.7, "r²SCAN+rVV10": -7.7, "PBEsol": -7.6, "RPBE": -7.7}}, "log₁₀ of the permeability in the fastest direction, in atoms m⁻¹ s⁻¹": {"under Ar": {"100 °C": {"r²SCAN": -156.6, "r²SCAN+rVV10": -155.3, "PBEsol": -150.8, "RPBE": -154.5}, "400 °C": {"r²SCAN": -80.3, "r²SCAN+rVV10": -79.6, "PBEsol": -77.1, "RPBE": -79.1}, "800 °C": {"r²SCAN": -45.0, "r²SCAN+rVV10": -44.5, "PBEsol": -42.9, "RPBE": -44.2}}}}, "the lowest form, in r²SCAN": {"form": "The guest lies 1.28 Å from the nearest site, which is one of Si. Sites with no atom of their own within 0.7 Å: Si (1.3 Å from the guest), Si (1.3 Å from the guest). An atom of Si (2.4 Å from the guest) lies off the sites, or shares one. An atom of Si (2.4 Å from the guest) lies off the sites, or shares one.", "guest's nearest atoms' distances, Å": {"Si": [2.42, 2.42, 2.81, 2.81, 2.81, 2.81], "Ta": [2.48, 2.48]}, "guest's Bader charge, e": -0.36, "guest's Bader volume, Å³": 13.8, "quanta of the guest's vibrations, meV": [24, 32, 37], "relaxation volume, Å³": 25.0, "strain energy of the fixed cell, eV": 0.17, "atoms around the guest (x y z from it, Å)": "Si 1.46 -0.85 1.74; Si -1.47 0.84 -1.74; Ta 1.94 -1.07 -1.10; Ta -1.90 1.15 1.10; Si -0.67 -2.49 -1.12; Si -1.82 -1.82 1.12; Si 1.87 1.80 -1.08; Si 0.63 2.52 1.08; Ta 3.04 1.07 1.12; Ta -0.59 3.17 -1.12; Ta 0.63 -3.18 1.10; Ta -3.07 -1.05 -1.10"}, "the highest saddle for travel in all three dimensions, in r²SCAN": {"on a hop in which": "an atom of Si moves 1.45 Å, an atom of Si moves 1.42 Å and an atom of Si moves 1.02 Å", "form": "The guest is on a site of Si, 0.24 Å from its centre. Site with no atom of its own within 0.7 Å: Si (2.9 Å from the guest). An atom of Si (2.9 Å from the guest) lies off the sites, or shares one. An atom of Si (3.4 Å from the guest) lies off the sites, or shares one.", "guest's nearest atoms' distances, Å": {"Ta": [2.6, 2.67, 2.84, 2.92, 3.12], "Si": [2.82, 2.85, 2.88, 2.93, 2.95, 2.98, 3.25, 3.31, 3.37]}, "guest's Bader charge, e": -0.24, "guest's Bader volume, Å³": 14.7, "quanta of the guest's vibrations, meV": [23, 28, 29], "relaxation volume, Å³": 28.0, "strain energy of the fixed cell, eV": 0.21, "atoms around the guest (x y z from it, Å)": "Ta -0.27 -1.55 -2.07; Ta 2.21 -1.48 0.20; Si 1.06 -0.74 2.51; Ta -0.22 2.82 0.19; Si -0.31 1.75 -2.22; Si 2.16 1.84 0.50; Ta -1.45 0.67 2.44; Si -0.33 -2.91 0.16; Si 1.45 0.20 -2.56; Si -2.69 1.27 0.21; Ta -2.73 -1.51 0.17; Si 0.85 1.96 2.45; Si -2.64 -0.04 -1.99; Si 3.14 0.50 -1.12; Si -1.40 -2.12 2.34"}, "path": {"about": "These hops can be repeated without end, with any steps between forms that differ by under 0.35 Å, which are taken to have no barrier and aren't listed. Energies here are r²SCAN's with the quicker settings, which can be 0.1 eV or more off, over form A, which is the lowest. A form with no energy wasn't fully relaxed in DFT, and its shape may be a learned potential's.", "forms": {"A": {"energy, eV": 0.0, "form": "The guest lies 1.28 Å from the nearest site, which is one of Si. Sites with no atom of their own within 0.7 Å: Si (1.3 Å from the guest), Si (1.3 Å from the guest). An atom of Si (2.4 Å from the guest) lies off the sites, or shares one. An atom of Si (2.4 Å from the guest) lies off the sites, or shares one.", "guest's nearest atoms' distances, Å": {"Si": [2.42, 2.42, 2.81, 2.81, 2.81, 2.81], "Ta": [2.48, 2.48]}}, "B": {"energy, eV": 0.71, "form": "The guest is on a site of Si, 0.45 Å from its centre. An atom of Si (3.8 Å from the guest) lies off the sites, or shares one.", "guest's nearest atoms' distances, Å": {"Ta": [2.51, 2.63, 2.96, 3.04, 3.07], "Si": [2.59, 2.77, 2.78, 2.83, 3.02, 3.05, 3.09]}}, "C": {"energy, eV": null, "form": "The guest is on a site of Si, 0.29 Å from its centre. Site with no atom of its own within 0.7 Å: Si (2.3 Å from the guest). An atom of Si (2.9 Å from the guest) lies off the sites, or shares one. An atom of Si (3.1 Å from the guest) lies off the sites, or shares one.", "guest's nearest atoms' distances, Å": {"Ta": [2.54, 2.76, 2.84, 2.88, 3.0], "Si": [2.8, 2.87, 2.88, 2.91, 2.93, 3.15, 3.16, 3.18, 3.29]}}, "D": {"energy, eV": 0.41, "form": "The guest is on a site of Si, 0.23 Å from its centre. Site with no atom of its own within 0.7 Å: Si (2.4 Å from the guest). An atom of Si (3.1 Å from the guest) lies off the sites, or shares one. An atom of Si (3.1 Å from the guest) lies off the sites, or shares one.", "guest's nearest atoms' distances, Å": {"Ta": [2.71, 2.71, 2.78, 2.78, 3.19], "Si": [2.76, 2.76, 2.98, 2.98, 3.11, 3.11, 3.12, 3.12, 3.43, 3.43]}}}, "hops": [{"from": "A", "to": "B", "in which": "an atom of Si moves 1.55 Å and an atom of Si moves 1.51 Å", "top, eV": 0.88}, {"from": "B", "to": "C", "top, eV": null, "note": "No saddle was shown to join these forms. The path is a learned potential's or a straight one, which DFT checked only by single points."}, {"from": "C", "to": "D", "in which": "an atom of Si moves 1.45 Å, an atom of Si moves 1.42 Å and an atom of Si moves 1.02 Å", "top, eV": 0.92}, {"from": "D", "to": "C", "in which": "an atom of Si moves 1.45 Å, an atom of Si moves 1.42 Å and an atom of Si moves 1.02 Å", "top, eV": 0.92}, {"from": "C", "to": "B", "top, eV": null, "note": "No saddle was shown to join these forms. The path is a learned potential's or a straight one, which DFT checked only by single points."}, {"from": "B", "to": "A", "in which": "an atom of Si moves 1.55 Å and an atom of Si moves 1.51 Å", "top, eV": 0.88}]}, "notes_on_the_results": {"doubts": ["At a limiting saddle it's mostly the host's atoms that move, so its prefactor assumes a quantum of 20 meV for them.", "A hop on the path lies only a little under the highest by a single point, and its saddle wasn't converged, so that barrier might be higher."]}, "run_times": ["a perfect crystal, relaxed in r²SCAN in VASP, 4 runs (1 to 9 atoms): 60 to 698 s each on 32 vCPUs (AMD EPYC, Intel Xeon).", "a perfect crystal, relaxed in PBEsol in VASP, 3 runs (1 to 9 atoms): 35 to 310 s each on 32 vCPUs (AMD EPYC, Intel Xeon).", "a perfect crystal, relaxed in RPBE in VASP, 3 runs (1 to 9 atoms): 33 to 345 s each on 32 vCPUs (AMD EPYC, Intel Xeon).", "a perfect crystal, relaxed in r²SCAN+rVV10 in VASP, 3 runs (1 to 9 atoms): 73 to 308 s each on 32 vCPUs (AMD EPYC, Intel Xeon).", "a reference gas, relaxed in r²SCAN in VASP, with its vibrations (1 atoms): 55 s on 16 vCPUs (AMD EPYC).", "a reference gas, relaxed in PBEsol in VASP, with its vibrations (1 atoms): 25 s on 16 vCPUs (Intel Xeon).", "a reference gas, relaxed in RPBE in VASP, with its vibrations (1 atoms): 31 s on 16 vCPUs (AMD EPYC).", "a reference gas, relaxed in r²SCAN+rVV10 in VASP, with its vibrations (1 atoms): 80 s on 16 vCPUs (Intel Xeon).", "single points in r²SCAN and r²SCAN+rVV10 in VASP, with Bader charges by critic2, and r²SCAN's levels on the fine mesh, 8 runs (162 to 163 atoms): 3,279 to 8,261 s each on 32 vCPUs (AMD EPYC, Intel Xeon).", "a PBEsol single point in VASP, on the coarse mesh, 8 runs (162 to 163 atoms): 873 to 1,356 s each on 16 vCPUs (AMD EPYC, Intel Xeon).", "a RPBE single point in VASP, on the coarse mesh, 8 runs (162 to 163 atoms): 957 to 2,103 s each on 16 vCPUs (AMD EPYC, Intel Xeon).", "a search for forms and paths with the learned potential PET-OMat-S 1.0, which only proposes structures (163 atoms): 988 s on 8 vCPUs (AMD EPYC).", "a search for forms and paths with the learned potential PET-MAD-S 1.6, which only proposes structures (163 atoms): 1,187 s on 8 vCPUs (Intel Xeon).", "the choice of the next runs, with any further paths from the learned potential PET-OMat-S 1.0, 8 runs: 2 to 212 s each on 4 vCPUs (AMD EPYC, Intel Xeon).", "a r²SCAN single point in VASP, to screen a proposed structure, 45 runs (163 atoms): 788 to 2,675 s each on 16 vCPUs (AMD EPYC, Intel Xeon).", "a r²SCAN relaxation in VASP, with the guest's force constants, 5 runs (163 atoms): 3,520 to 11,485 s each on 32 vCPUs (AMD EPYC, Intel Xeon).", "a r²SCAN search for a saddle in VASP, with the guest's force constants and a descent to its ends, 9 runs (163 atoms): 3,496 to 21,114 s each on 32 vCPUs (AMD EPYC, Intel Xeon).", "a r²SCAN search for a saddle in VASP, from an elastic band, with the guest's force constants and a descent to its ends, 3 runs (163 atoms): 4,645 to 14,166 s each on 32 vCPUs (AMD EPYC, Intel Xeon).", "PBEsol single points in VASP, with and without spin, 2 runs (163 atoms): 2,493 to 3,265 s each on 16 vCPUs (Intel Xeon)."]}